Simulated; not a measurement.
{"reaction": "Ta(CH3)3Cl2 + Zn(C2H5)2 → Ta(C2H5)(CH3)3Cl + Zn(C2H5)Cl", "what": "Exchange of ligands in the gas: Cl on Ta changes places with C2H5 on the Zn of Zn(C2H5)2.", "about": "One reaction of two uncharged molecules in the gas. The first is a precursor for atomic layer or chemical vapour deposition, a fragment of one or the product of its earlier exchanges, and the other a co-reactant, etchant, by-product or radical that it may meet. Such reactions run where doses overlap, and are only analogues of those on a surface. The reaction was listed by rule, so the same pair may react faster in another way, and its molecules may never have been made. Each is taken as a monomer, though some, such as BH3 and many of Al's, dimerise. Formulas show which atoms are joined, and no multiple bonds.", "method": {"program": "PySCF 2.15.1, in Gaussian basis sets with density fitting. Elements beyond Kr have scalar-relativistic core potentials, and lighter ones no relativity.", "search": "The learned potential OrbMol-v2 searched each molecule's shapes, conformers and spins. It sought the path from random guesses with the bonds half made, and by drawing the free molecules together, and followed each saddle down on both sides. Isomers of one complex are taken to interconvert freely.", "structures": "The lowest few forms of each molecule and the lowest path's saddles were relaxed in ωB97X-D3(BJ), in def2-TZVP with def2-SVP on C and H. So were that path's intermediates, and the reactants' complex and the deepest one where the potential binds them by over 34 kJ/mol, in one whole spin. That functional also gave the harmonic vibrations (by finite differences), the dipoles, the Mayer bond orders and the Hirshfeld charges, whose free atoms are spherical, spin-restricted Hartree–Fock ones.", "energies": "Single points on those structures in def2-TZVPD, with no counterpoise correction. ωB97M-V is the main method, and each molecule has the spin that is lowest in it. Open shells are unrestricted, and so is a singlet saddle, pair's complex or molecule with a partly filled d shell, where ωB97X-D3(BJ) finds that lower. Those states were tested for stability only in that functional, from which the others start. The d⁰ molecules of Cr, Ru and Os were tested too, unless a doubt says otherwise, but are taken as open shells only where all four functionals prefer that by 8 kJ/mol or more, since exact exchange favours it. Other singlet molecules are restricted and untested. r²SCAN has no exact exchange, and usually puts barriers too low. Spin–orbit coupling is left out, but for the levels of free O, OH and halogen atoms, which are from separate first-order PBE0 runs in our DFT code.", "CCSD(T)": "On restricted Hartree–Fock orbitals with a frozen core, in def2-TZVPP, plus MP2's change on going to def2-QZVPP. It isn't extrapolated to a complete basis. Transition metals' outer s and p shells, and the d shells of Ga to Br and In to I, are correlated in these valence bases with no counterpoise correction, which overbinds their saddles and complexes (by up to 26 kJ/mol, or 39%, in a few tests in MP2).", "thermal_terms": "Ideal gases at 1 bar, of rigid rotors with unscaled harmonic vibrations, each in one conformer. The entropy of modes under about 100 cm⁻¹ is damped by Grimme's formula. All the methods share these terms."}, "known_errors": ["Against measurements on small molecules, ωB97M-V missed three of our five marks. Its reaction enthalpies are off by 7 kJ/mol on average (8%) in 27 cases with no transition metal, which passed, and by 20 (24%) in 14 with one, which missed. Its 16 rates of abstraction are off threefold on average, which passed. Its 12 other rates are off twentyfold, and their changes between like cases by 106%, which missed. The worst are its only two of transition metals: Ti(NMe2)4 with NH3 is ten million times too slow, for no known reason, and Fe(CO)4 with H2, which changes spin, 20,000 times too fast. Its 20 activation energies are off by 7 kJ/mol (42%), which missed. In that order CCSD(T), which lacks that Ti case, is off by 6%, 16%, elevenfold, eightfold and 21%. Four more cases have no calculated rate. Nearly all the rates are of silanes and germanes, and none is of Mo, W, Ru, Rh or Ir, nor of an exchange between centres, a silylation, an addition to an oxo or a transfer of O.", "In 47 random cases with a rate, most of them small, a separate search from other random starts gave one over ten times higher in 1 (2%), by 300,000 times, and over ten times lower in 2.", "DFT refines only the potential's lowest saddle for a stage, unless that fails. "], "molecules": {"Ta(CH3)3Cl2": {"spin": "singlet", "reacting_bonds": ["Ta–Cl 2.33 Å, order 1.11"], "charges_e": ["Ta +0.68"], "dipole_D": 0.05, "symmetry_number": 6}, "Zn(C2H5)2": {"spin": "singlet", "reacting_bonds": ["Zn–C 1.96 Å, order 0.97"], "charges_e": ["Zn +0.48"], "dipole_D": 0.13, "symmetry_number": 2}, "Ta(C2H5)(CH3)3Cl": {"spin": "singlet", "reacting_bonds": ["Ta–C 2.15 Å, order 1.05"], "charges_e": ["Ta +0.71"], "dipole_D": 1.81, "symmetry_number": 1}, "Zn(C2H5)Cl": {"spin": "singlet", "reacting_bonds": ["Zn–Cl 2.11 Å, order 1.02"], "charges_e": ["Zn +0.50"], "dipole_D": 2.61, "symmetry_number": 1}}, "reaction_enthalpy_at_298_K_kJ_mol": {"ωB97M-V": 22.1, "PW6B95-D3(BJ)": 26.5, "PBE0-D3(BJ)": 26.4, "r²SCAN-D4": 29.9, "CCSD(T)": 27.8, "range": "7.8 kJ/mol, 29% of their mean size", "signs": "agree"}, "of_which_zero_point_kJ_mol": -0.9, "reaction_entropy_at_298_K_J_mol_K": 14.7, "ωB97M-V_reaction_free_energy_at_1_bar_kJ_mol": {"100 °C": 16.3, "200 °C": 14.2, "300 °C": 12.1, "400 °C": 9.8}, "paths": [{"whole_spin": "singlet", "tries": 200, "path": "The lowest found, which DFT didn't confirm whole, so it has no rate. A lower one may exist.", "stages": [{"no_saddle_in_DFT": "The potential has one between the reactants' complex and the products' complex. DFT converged no saddle from it.", "electronic_energy_of_the_potentials_saddle_over_the_free_reactants_kJ_mol": {"ωB97M-V": 8.5, "PW6B95-D3(BJ)": 10.2, "PBE0-D3(BJ)": 18.9, "r²SCAN-D4": 19.7, "range": "11.2 kJ/mol, 78% of their mean size", "signs": "agree"}}], "lowest_complexes_found": [{"what": "the reactants' complex", "enthalpy_over_the_free_reactants_at_298_K_kJ_mol": {"ωB97M-V": -13.5, "PW6B95-D3(BJ)": -20.0, "PBE0-D3(BJ)": -13.0, "r²SCAN-D4": -11.9, "range": "8.1 kJ/mol, 55% of their mean size", "signs": "agree"}, "entropy_at_298_K_J_mol_K": -177.3, "parting": ["Ta–Cl 2.32 Å, order 1.16", "Zn–C 1.96 Å, order 0.98"], "forming": ["Ta–C 4.17 Å, order 0.00", "Zn–Cl 4.28 Å, order 0.00"], "charge_on_the_first_reactants_atoms_e": 0.03}]}], "run_times": ["search over shapes, conformers and spins, with the learned potential OrbMol-v2, 4 runs (9 to 21 atoms): 19 to 100 s each on 4 vCPUs (AMD EPYC).", "ωB97X-D3(BJ) relaxations and vibrations, and single points in four functionals, in PySCF, 3 runs (15 to 21 atoms): 303 to 1,539 s each on 8 vCPUs (AMD EPYC, Intel Xeon).", "ωB97X-D3(BJ) relaxations and vibrations, and single points in four functionals, in PySCF (9 atoms): 205 s on 4 vCPUs (AMD EPYC).", "search for a reaction's path, with the learned potential OrbMol-v2, 2 runs (30 atoms): 743 to 2,104 s each on 16 vCPUs (AMD EPYC, Intel Xeon).", "ωB97X-D3(BJ) saddle search and vibrations, and single points in four functionals, in PySCF (30 atoms): 36,911 s on 16 vCPUs (Intel Xeon).", "ωB97X-D3(BJ) relaxation of a complex, its vibrations, and single points in four functionals, in PySCF (30 atoms): 5,691 s on 16 vCPUs (AMD EPYC).", "CCSD(T) in a triple-zeta basis, and MP2 in that and a quadruple-zeta one, in PySCF, 2 runs (15 atoms): 1,568 to 2,307 s each on 16 vCPUs (AMD EPYC).", "CCSD(T) in a triple-zeta basis, and MP2 in that and a quadruple-zeta one, in PySCF (21 atoms): 4,978 s on 32 vCPUs (AMD EPYC).", "CCSD(T) in a triple-zeta basis, and MP2 in that and a quadruple-zeta one, in PySCF (9 atoms): 350 s on 8 vCPUs (AMD EPYC)."]}